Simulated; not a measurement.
{"material": "amorphous Si₆₂Ta₃₈ oxide", "family": "silicate, aluminate and oxynitride glasses", "design": {"Al": 0, "Mg": 0, "Sr": 0, "La": 0, "Y": 0, "Sc": 0, "Ta": 38, "Ti": 0, "nitrogen": 0}, "nominal_atomic_percent": {"Si": 19.44, "Ta": 11.91, "O": 68.65}, "method": "One small cell of this glass, which a learned potential quenched from the melt. r²SCAN in the DFT code relaxed the atoms without spin, in a cell whose volume the potential had set, and HSE06 was run on the result. A gap lies between a cell's highest filled and lowest empty levels at Γ, so tail and defect states count. The formation energy is from the elements' crystals and O₂ and N₂ molecules, with no correction. The quench is many orders of magnitude faster than any real melt's, and the glass has no hydrogen or pores, so a deposited film may be denser or lighter. This composition may crystallise or unmix when it is really melted.", "check_against_measurements": "None of these values has been checked against measurements.", "atoms_in_the_cell": {"O": 57, "Si": 16, "Ta": 10}, "shows_crystalline_order": false, "formation_energy_ev_per_atom": -2.892, "r2scan_gap_ev": 3.361, "hse06_gap_ev": 4.512, "relaxation": {"converged": true, "steps": 9, "energy_change_ev": -0.239, "largest_force_left_ev_per_angstrom": 0.029}, "structure_from_the_learned_potential": {"cubic_cell_side_angstrom": 10.936, "positions_angstrom": {"O": [[0.991, 8.095, 5.391], [2.034, 9.378, 3.42], [10.497, 2.066, 4.402], [10.773, 10.394, 4.918], [3.632, 9.378, 1.207], [8.919, 6.38, 8.272], [0.838, 5.051, 0.587], [6.495, 1.811, 7.147], [8.955, 1.889, 8.256], [8.043, 6.707, 10.768], [10.764, 6.973, 10.062], [2.118, 10.077, 10.094], [4.146, 4.312, 8.43], [9.615, 0.084, 2.554], [5.727, 3.825, 0.567], [1.674, 5.282, 8.974], [6.288, 9.193, 6.512], [4.97, 3.701, 6.047], [5.361, 1.425, 4.798], [9.906, 6.55, 1.591], [6.098, 6.958, 4.487], [7.241, 10.755, 8.536], [3.714, 0.98, 0.278], [3.114, 3.916, 10.875], [2.061, 6.572, 3.498], [1.127, 1.945, 7.414], [4.824, 10.019, 9.871], [6.643, 5.215, 9.211], [1.256, 7.709, 7.938], [4.121, 8.673, 7.71], [1.381, 2.682, 2.542], [5.517, 4.738, 3.031], [10.842, 0.578, 9.663], [2.938, 5.4, 6.219], [4.459, 6.488, 10.604], [2.065, 10.555, 6.696], [10.699, 9.613, 0.556], [0.056, 5.915, 6.427], [1.035, 4.205, 4.562], [10.534, 8.619, 3.059], [8.638, 0.266, 6.288], [6.798, 7.857, 8.888], [2.098, 1.779, 4.975], [1.285, 0.723, 1.002], [3.811, 1.517, 6.937], [5.269, 6.189, 6.965], [7.382, 10.898, 3.785], [7.986, 2.211, 4.519], [3.882, 2.815, 2.228], [8.456, 8.746, 1.518], [7.257, 6.53, 2.258], [10.425, 4.129, 8.655], [4.558, 7.16, 2.479], [1.546, 7.493, 1.076], [1.099, 2.821, 10.268], [6.357, 2.191, 2.477], [3.519, 8.088, 5.343]], "Si": [[0.743, 10.681, 10.778], [6.708, 1.434, 3.866], [3.565, 10.335, 10.848], [9.805, 9.564, 1.922], [4.314, 4.857, 6.936], [1.015, 2.642, 4.099], [0.277, 6.579, 0.618], [7.648, 6.484, 9.244], [5.179, 2.105, 6.254], [8.401, 7.135, 1.317], [0.598, 9.178, 4.204], [1.65, 4.389, 10.287], [5.378, 3.405, 2.096], [5.851, 6.321, 2.993], [7.84, 0.955, 7.509], [2.275, 1.229, 6.476]], "Ta": [[10.767, 2.265, 8.731], [5.257, 7.751, 5.94], [9.218, 0.639, 4.436], [2.845, 8.015, 2.311], [10.868, 6.078, 8.344], [2.486, 2.25, 1.049], [4.948, 4.89, 10.104], [5.92, 9.4, 8.471], [2.344, 8.711, 6.863], [1.474, 5.895, 5.147]]}}, "structure_relaxed_by_dft": {"cubic_cell_side_angstrom": 10.936, "positions_angstrom": {"O": [[1.039, 8.127, 5.419], [2.034, 9.382, 3.418], [10.449, 2.111, 4.352], [10.802, 10.442, 4.925], [3.591, 9.383, 1.202], [8.955, 6.427, 8.253], [0.909, 5.066, 0.597], [6.462, 1.821, 7.164], [8.94, 1.878, 8.261], [8.101, 6.765, 10.742], [10.794, 6.942, 10.058], [2.07, 10.058, 10.107], [4.149, 4.312, 8.403], [9.606, 0.066, 2.596], [5.754, 3.86, 0.604], [1.657, 5.258, 8.973], [6.274, 9.201, 6.515], [4.944, 3.704, 6.012], [5.354, 1.43, 4.808], [9.915, 6.527, 1.588], [6.098, 6.985, 4.426], [7.203, 10.746, 8.509], [3.681, 0.978, 0.21], [3.154, 3.906, 10.864], [2.023, 6.601, 3.513], [1.089, 1.966, 7.419], [4.781, 9.973, 9.853], [6.711, 5.216, 9.196], [1.322, 7.69, 7.943], [4.142, 8.64, 7.684], [1.397, 2.702, 2.532], [5.482, 4.726, 3.061], [10.849, 0.607, 9.692], [2.964, 5.464, 6.213], [4.514, 6.415, 10.558], [2.046, 10.551, 6.765], [10.675, 9.621, 0.585], [0.076, 5.924, 6.422], [1.101, 4.161, 4.605], [10.536, 8.621, 3.104], [8.614, 0.272, 6.287], [6.786, 7.854, 8.893], [2.041, 1.723, 4.979], [1.285, 0.727, 1.034], [3.777, 1.528, 6.938], [5.298, 6.188, 6.94], [7.389, 10.933, 3.806], [7.972, 2.233, 4.556], [3.899, 2.768, 2.188], [8.453, 8.721, 1.578], [7.224, 6.469, 2.183], [10.391, 4.15, 8.668], [4.524, 7.133, 2.45], [1.529, 7.515, 1.094], [1.098, 2.835, 10.269], [6.375, 2.201, 2.505], [3.56, 8.121, 5.323]], "Si": [[0.721, 10.693, 10.819], [6.711, 1.455, 3.895], [3.53, 10.322, 10.827], [9.795, 9.551, 1.963], [4.33, 4.873, 6.925], [0.991, 2.61, 4.078], [0.285, 6.561, 0.623], [7.68, 6.501, 9.237], [5.155, 2.111, 6.249], [8.414, 7.125, 1.32], [0.604, 9.21, 4.231], [1.695, 4.387, 10.297], [5.386, 3.398, 2.104], [5.827, 6.303, 2.957], [7.82, 0.962, 7.495], [2.238, 1.223, 6.496]], "Ta": [[10.734, 2.272, 8.749], [5.278, 7.747, 5.908], [9.189, 0.652, 4.437], [2.828, 8.026, 2.326], [10.875, 6.05, 8.341], [2.487, 2.25, 1.023], [5.028, 4.836, 10.07], [5.907, 9.389, 8.459], [2.363, 8.709, 6.871], [1.483, 5.869, 5.143]]}}, "run_times": ["a learned potential's quench at 7 K/ps in LAMMPS, 4 melts to a run, 4 runs (402 atoms): 2,540 to 2,644 s each on 4 vCPUs (Intel Xeon).", "a learned potential's quench of 6 small cells in LAMMPS (83 atoms): 196 s on 4 vCPUs (AMD EPYC).", "r²SCAN relaxation, 6 runs (83 atoms): 50 to 68 s each on 16 vCPUs (AMD EPYC).", "r²SCAN single point, 6 runs (83 atoms): 6 to 12 s each on 16 vCPUs (AMD EPYC, Intel Xeon).", "HSE06 single point, 6 runs (83 atoms): 17 to 25 s each on 16 vCPUs (AMD EPYC, Intel Xeon)."]}